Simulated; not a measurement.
{"formula": "Sc5Ga2As", "space_group": "Amm2", "property": "plasma frequency and Fermi velocity", "method": {"name": "r²SCAN", "program": "The DFT code and BoltzTraP2 26.3.1", "known_error": "In our tests on 28 metals, its plasma frequencies missed the measured ones by 13% in the median and were mostly too high, most of all in the magnets Fe and FeSn, at 1.7 and 2.6 times the measured."}, "notes": ["BoltzTraP2 interpolated the bands from 295 irreducible k-points. The sums over the Fermi surface are at 300 K, without spin–orbit coupling. The plasma frequency is Drude's, unscreened. All electrons are taken to have one mean free path λ, which isn't calculated. Correlations that make electrons heavier are left out."], "structure": {"cell": {"a": 5.962, "b": 13.795, "c": 7.948}, "sites": [["Sc", "2a", 0, 0, 0], ["Sc", "2b", 0.5, 0, 0.4799], ["Sc", "4d", 0, 0.1197, 0.3596], ["Sc", "4e", 0.5, 0.1187, 0.116], ["Sc", "8f", 0.2454, 0.167, 0.7397], ["Ga", "2a", 0, 0, 0.6381], ["Ga", "2b", 0.5, 0, 0.8382], ["Ga", "4d", 0, 0.1977, 0.0429], ["As", "4e", 0.5, 0.196, 0.435]], "relaxed_in": "r²SCAN", "starting_structure": "a guess, made by putting other elements into another crystal's structure, and relaxing or resizing it with learned potentials"}, "values": {"plasma_frequency_eV": 1.16, "rms_fermi_velocity_1e5_m_per_s": 1.38, "resistivity_times_mean_free_path_1e-16_ohm_m2": 54.9, "lowest_plasma_frequency_eV": 0.85, "highest_plasma_frequency_eV": 1.33, "resistivity_times_mean_free_path_along_best_axis_1e-16_ohm_m2": 43.2, "resistivity_times_mean_free_path_along_worst_axis_1e-16_ohm_m2": 93.1}, "ground_state": {"method": "r²SCAN", "program": "dft", "energy_above_hull_meV_per_atom": 0, "magnetic_order": "none"}, "notes_on_the_results": {"notes": ["The plasma frequency is 1.33 eV along c, 1.24 along b and 0.85 along a, with a root mean square of 1.16. On their own k-mesh, these sums have 0.55 states per eV and atom at the Fermi level.", "The resistivity times λ is 43.2 × 10⁻¹⁶ Ω m² along c, 48.2 along b and 93.1 along a, with a harmonic mean of 54.9."]}, "run_times": {"this_property": ["r²SCAN single point with band energies, 5 runs (16 atoms, 175 k-points): from 23 s (bands at 52 k-points) to 42 s (bands at 320 k-points) on 16 vCPUs, summing to 2.7 min.", "BoltzTraP2, band interpolation and Boltzmann transport, 3 runs (16 atoms, 9 bands): from 3 s (52 irreducible k-points) to 3 s (295 irreducible k-points) on 4 vCPUs (AMD EPYC), summing to 9 s.", "Together these used 44 vCPU-minutes."]}}